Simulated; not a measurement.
{"material": "P2/c GdTaO₄(010) on Pnma SrGd₂O₄(100)", "family": "junctions of semiconductors and insulators", "design": {"substrate": "SrGd2O4", "film": "GdTaO4", "fit": 1}, "method": "One abrupt interface between two stoichiometric slabs in vacuum, at 0 K, with the film strained to the substrate. Indices are on the axes of each space group's standard setting. Each crystal was relaxed beforehand in r²SCAN+rVV10 in VASP. The learned potential PET-MAD ranked its faces and endings, and with D3 chose the arrangement, and but for magnetic metals and some other magnets set the film's thinning and inner displacements and each slab's far face, which DFT holds as they are. r²SCAN+rVV10 in our DFT code (PAW, 480 eV, dipole correction) relaxed up to 6 Å on each side of the interface, and the same atoms of each slab alone, for up to three pairs of endings. The values are those of the pair with the highest work of separation less the cost of its two cuts, which is the potential's less what the bare slabs gain in DFT. Band edges are those of the unstrained bulk crystals in HSE06, plus any spin–orbit shift from r²SCAN in VASP, lined up by the atoms' potentials in each slab's middle, and followed to the interface along any field there.", "check_against_measurements": {"summary": "The valence offsets were compared with published measurements on 103 pairs, whatever face was measured, and the conduction offsets on 40, many of them derived from measured gaps. They were 0.91 and 0.93 eV off (root mean square). Half of the valence offsets were within 0.38 eV, but 19 missed by over 1 eV, and the worst by 3.9 eV. Sorted afterwards, those with a face that is said to be made neutral by a partly filled plane, or with a warning of a field, did no better than predicting no change, and those with a gap of over 6 eV were about 1.2 eV off. The work and the dipole are unchecked. About a fifth of the library was added after this comparison: most of its magnets, ordered alloys and semimetals, every crystal of over 24 atoms, and those with Pr, Nd or a noble gas.", "properties": {"valence offset": {"bar": "missed, with a mean error in a change of 0.92 eV, against a bar of 0.35 and 1.76 for predicting no change", "least_change_taken_as_resolved": "0.95 eV"}, "conduction offset": {"bar": "missed, with a mean error in a change of 0.70 eV, against a bar of 0.35 and 1.42 for predicting no change", "least_change_taken_as_resolved": "0.95 eV"}}}, "known_limit": "Where our DFT code holds a lanthanide's 4f shell in the core, it uses pslibrary's PAW files with an added f projector. That projector was set by agreement with VASP, so a repeat in VASP isn't wholly independent.", "warnings": ["The 4f electrons of Gd are held in the core, as for a trivalent atom, by pslibrary's PAW files with an added f projector that was set by agreement with VASP.", "Only those faces of SrGd₂O₄ that have small cells were tried, so it may have one of lower energy.", "Nothing tests how far the two crystals would react in time, or whether this interface could be grown. Other faces, endings or oxygen contents can give very different values."], "caution": "Some of these results are doubtful; see the notes after them.", "substrate": {"formula": "SrGd2O4", "space_group": "Pnma", "lattice_lengths_A": [10.054, 3.45, 11.98], "face": "(100)", "cells_in_the_ending": 1, "outer_planes_before_relaxing": "Sr, O at 0.4 Å, O at 1.2 Å, Gd₂O at 1.7 Å (the cut goes through a plane of Sr₂, and leaves it partly filled, with Sr)", "on_the_relaxed_bare_face": "each element's outermost atom lies at a depth of 0.0 Å for Sr, 0.2 Å for O and 1.4 Å for Gd", "hse06_gap_eV": 5.09, "r2scan_rvv10_gap_without_spin_orbit_coupling_eV": 4.07, "spin_orbit_coupling_included": true, "bare_ionisation_energy_eV": 4.86, "bare_electron_affinity_eV": -0.23}, "film": {"formula": "GdTaO4", "space_group": "P2/c", "lattice_lengths_A": [5.141, 5.462, 5.326], "face": "(010)", "cells_in_the_ending": 1, "outer_planes_before_relaxing": "O₂, Gd at 0.8 Å, Ta at 1.2 Å, O₂ at 1.9 Å", "on_the_relaxed_bare_face": "each element's outermost atom lies at a depth of 0.0 Å for O, 1.0 Å for Gd and 1.1 Å for Ta", "note": "The lattice lengths are the unstrained crystal's, and the bare levels the strained film's.", "hse06_gap_eV": 5.6, "r2scan_rvv10_gap_without_spin_orbit_coupling_eV": 4.54, "spin_orbit_coupling_included": true, "bare_ionisation_energy_eV": 8.58, "bare_electron_affinity_eV": 2.98}, "fit": "3 cells of GdTaO₄(010) on 2 of SrGd₂O₄(100), with [101] along [010], in 82.7 Å² and 256 atoms; the film is strained by +3.0% and −1.6% in the plane and −0.4% along its normal", "values": {"valence_offset_eV": -1.78, "conduction_offset_eV": -1.27, "work_of_separation_J_per_m2": 0.93, "shortest_distance_across_A": 1.94, "interface_dipole_eV": 1.94, "alignment": "staggered (type II), with the lower conduction edge in GdTaO₄ and the higher valence edge in SrGd₂O₄"}, "standard_errors": {}, "definitions": {"valence_offset_eV": "The film's valence edge less the substrate's.", "conduction_offset_eV": "The film's conduction edge less the substrate's.", "work_of_separation_J_per_m2": "The energy to part the interface into two relaxed slabs, with the film still strained.", "shortest_distance_across_A": "The shortest distance between an atom of the substrate and one of the film.", "interface_dipole_eV": "How far joining raises the film's levels against the substrate's, from where a common vacuum level puts them."}, "search": ["the learned potential PET-MAD, with D3's dispersion, relaxed 32 placings, and has a work of separation of 1.02 J/m² for this one", "SrGd₂O₄ ends, before relaxing and in one cell of its face, in Sr, O at 0.4 Å, O at 1.2 Å, Gd₂O at 1.7 Å (the cut goes through a plane of Sr₂, and leaves it partly filled, with Sr)", "GdTaO₄ ends, before relaxing and in one cell of its face, in O₂, Gd at 0.8 Å, Ta at 1.2 Å, O₂ at 1.9 Å", "the potential has no spin, and was given Y in place of Gd"], "other_endings": [], "bonding": "shortest distance across 1.94 Å (Ta–O, the film's atom first); contacts within 1.17 times their covalent radii and 0.7 Å of both atoms' shortest: Ta–O 1.2 per nm² at 1.94 Å, Gd–O 2.4 per nm² at 2.14–2.49 Å, O–Gd 4.8 per nm² at 2.47–2.56 Å, O–Sr 4.8 per nm² at 2.55–2.94 Å", "structure": {"cell_A": [[-6.901, 0.0, 0.0], [-3.45, -11.98, 0.0], [0.0, 0.0, 56.0]], "symbols": "Sr O O Gd Gd O O O O Gd Gd O O Sr Sr O O Gd Gd O O O O Gd Gd O O Sr Sr O O Gd Gd O O O O Gd Gd O O Sr Sr O O Gd Gd O O O O Gd Gd O O Sr Sr O O Gd Gd O O O O Gd Gd O O Sr Sr O O Gd Gd O O O O Gd Gd O O Sr Sr O O Gd Gd O O O O Gd Gd O O Sr Sr O O Gd Gd O O O O Gd Gd O O Sr O O Gd Ta O O O O Ta Gd O O O O Gd Ta O O O O Ta Gd O O O O Gd Ta O O O O Ta Gd O O O O Gd Ta O O O O Ta Gd O O O O Gd Ta O O O O Ta Gd O O O O Gd Ta O O O O Ta Gd O O O O Gd Ta O O O O Ta Gd O O O O Gd Ta O O O O Ta Gd O O O O Gd Ta O O O O Ta Gd O O O O Gd Ta O O O O Ta Gd O O O O Gd Ta O O O O Ta Gd O O O O Gd Ta O O O O Ta Gd O O", "substrate_atoms": 112, "positions_from_the_learned_potential_A": [[-6.03, -4.04, 7.45], [-4.31, -2.34, 7.69], [-4.31, -5.75, 8.36], [-6.04, -1.29, 8.9], [-6.04, -7.27, 9.1], [-6.04, -11.11, 9.07], [-4.31, -8.42, 9.68], [-6.04, -3.43, 9.88], [-4.31, -0.97, 10.44], [-4.31, -4.6, 10.5], [-4.31, -10.63, 10.34], [-6.04, -6.19, 10.96], [-6.04, -9.83, 11.85], [-4.31, -7.87, 12.24], [-6.04, -1.71, 12.19], [-4.31, -3.91, 12.58], [-4.31, -0.22, 13.39], [-6.04, -4.66, 13.87], [-6.04, -10.63, 13.96], [-6.04, -6.94, 13.97], [-4.31, -9.38, 14.6], [-6.04, -2.6, 14.81], [-4.31, -5.04, 15.43], [-4.31, -1.35, 15.45], [-4.31, -7.32, 15.54], [-6.04, -11.76, 16.01], [-6.04, -8.14, 16.86], [-6.04, -4.2, 17.22], [-4.31, -10.19, 17.22], [-4.31, -2.15, 17.58], [-4.31, -5.77, 18.42], [-6.04, -1.33, 18.9], [-6.04, -7.34, 18.98], [-6.04, -11.03, 19.0], [-4.31, -8.59, 19.62], [-6.04, -3.39, 19.84], [-4.31, -0.95, 20.46], [-4.31, -4.64, 20.48], [-4.31, -10.65, 20.56], [-6.04, -6.21, 21.04], [-6.04, -9.87, 21.79], [-4.32, -7.72, 22.27], [-6.04, -1.85, 22.24], [-4.31, -3.83, 22.57], [-4.35, -0.23, 23.49], [-6.04, -4.59, 24.11], [-6.04, -10.63, 23.86], [-6.04, -6.95, 24.05], [-4.3, -9.4, 24.52], [-6.04, -2.41, 24.78], [-4.29, -5.1, 25.31], [-4.29, -1.35, 25.5], [-4.31, -7.23, 25.54], [-6.04, -11.68, 25.77], [-6.03, -8.33, 26.72], [-4.4, -10.19, 26.84], [-2.58, -4.04, 7.45], [-0.86, -2.34, 7.69], [-7.76, -5.75, 8.36], [-2.59, -1.29, 8.9], [-2.59, -7.27, 9.1], [-9.49, -11.11, 9.07], [-7.76, -8.42, 9.68], [-2.59, -3.43, 9.88], [-0.86, -0.97, 10.44], [-7.76, -4.6, 10.5], [-7.76, -10.63, 10.34], [-2.59, -6.19, 10.96], [-9.49, -9.83, 11.85], [-7.76, -7.87, 12.24], [-2.59, -1.71, 12.19], [-7.76, -3.91, 12.58], [-0.86, -0.22, 13.39], [-2.59, -4.66, 13.87], [-9.49, -10.63, 13.96], [-2.59, -6.94, 13.97], [-7.76, -9.38, 14.6], [-2.59, -2.6, 14.81], [-7.76, -5.04, 15.43], [-0.86, -1.35, 15.45], [-7.76, -7.32, 15.54], [-9.49, -11.76, 16.01], [-2.59, -8.14, 16.86], [-2.59, -4.2, 17.22], [-7.76, -10.19, 17.22], [-0.86, -2.15, 17.58], [-7.76, -5.77, 18.42], [-2.59, -1.33, 18.9], [-2.59, -7.34, 18.98], [-9.49, -11.03, 19.0], [-7.76, -8.59, 19.62], [-2.59, -3.39, 19.84], [-0.86, -0.95, 20.46], [-7.76, -4.64, 20.48], [-7.76, -10.65, 20.56], [-2.59, -6.21, 21.04], [-9.49, -9.9, 21.85], [-7.76, -7.72, 22.26], [-2.59, -1.86, 22.24], [-7.77, -3.83, 22.57], [-0.83, -0.23, 23.5], [-2.59, -4.63, 24.05], [-9.49, -10.65, 23.9], [-2.59, -6.98, 24.05], [-7.78, -9.39, 24.52], [-2.59, -2.48, 24.82], [-7.78, -5.1, 25.31], [-0.89, -1.35, 25.49], [-7.76, -7.23, 25.53], [-9.49, -11.76, 26.21], [-2.6, -8.53, 26.87], [-7.68, -10.18, 26.85], [-9.24, -10.02, 48.55], [-6.32, -9.92, 48.55], [-4.33, -1.98, 47.58], [-7.78, -9.97, 47.44], [-7.76, -11.86, 46.73], [-7.79, -8.08, 46.72], [-6.11, -10.1, 45.9], [-2.54, -1.85, 45.9], [-6.05, -11.97, 45.25], [-9.5, -11.97, 44.88], [-4.67, -11.57, 44.06], [-3.97, -0.39, 44.05], [-9.13, -10.41, 43.16], [-6.42, -9.53, 43.16], [-4.32, -1.98, 42.34], [-7.77, -9.97, 41.93], [-7.7, -11.85, 41.24], [-7.84, -8.09, 41.24], [-6.11, -10.08, 40.56], [-2.52, -1.87, 40.55], [-6.05, -11.97, 39.87], [-9.5, -11.97, 39.46], [-4.7, -11.53, 38.64], [-3.95, -0.42, 38.64], [-9.13, -10.41, 37.72], [-6.42, -9.53, 37.72], [-4.32, -1.98, 36.9], [-7.77, -9.97, 36.49], [-7.7, -11.85, 35.8], [-7.84, -8.09, 35.8], [-6.11, -10.08, 35.12], [-2.52, -1.87, 35.11], [-6.05, -11.97, 34.42], [-9.5, -11.97, 34.02], [-4.7, -11.53, 33.2], [-3.95, -0.42, 33.2], [-9.14, -10.31, 32.1], [-6.41, -9.57, 32.03], [-4.32, -2.02, 31.57], [-7.81, -9.95, 30.88], [-7.68, -11.87, 30.38], [-7.88, -8.11, 30.2], [-6.09, -10.2, 29.17], [-2.61, -2.01, 29.84], [-2.59, -0.24, 29.05], [-6.03, -0.2, 28.72], [-1.16, -0.54, 27.86], [-4.01, -0.59, 27.86], [-5.79, -6.03, 48.55], [-2.87, -5.93, 48.55], [-4.33, -9.97, 47.58], [-4.33, -5.98, 47.44], [-4.31, -7.86, 46.73], [-4.34, -4.09, 46.72], [-2.66, -6.11, 45.9], [-9.44, -9.84, 45.9], [-2.6, -7.97, 45.25], [-6.05, -7.97, 44.88], [-8.13, -7.57, 44.06], [-3.97, -8.37, 44.05], [-5.67, -6.41, 43.16], [-2.97, -5.54, 43.16], [-4.32, -9.97, 42.34], [-4.32, -5.98, 41.93], [-4.25, -7.86, 41.24], [-4.39, -4.09, 41.24], [-2.66, -6.09, 40.56], [-9.43, -9.86, 40.55], [-2.6, -7.97, 39.87], [-6.05, -7.97, 39.46], [-8.15, -7.53, 38.64], [-3.95, -8.41, 38.64], [-5.67, -6.41, 37.72], [-2.97, -5.54, 37.72], [-4.32, -9.97, 36.9], [-4.32, -5.98, 36.49], [-4.25, -7.86, 35.8], [-4.39, -4.09, 35.8], [-2.66, -6.09, 35.12], [-9.43, -9.86, 35.11], [-2.6, -7.97, 34.42], [-6.05, -7.97, 34.02], [-8.15, -7.53, 33.2], [-3.95, -8.41, 33.2], [-5.67, -6.48, 32.25], [-2.98, -5.59, 32.4], [-4.31, -9.92, 31.43], [-4.26, -5.96, 31.1], [-4.18, -7.88, 30.29], [-4.31, -4.1, 30.48], [-2.55, -5.98, 29.88], [-9.38, -9.91, 29.2], [-2.58, -7.71, 28.66], [-6.03, -7.66, 28.75], [-7.98, -6.83, 27.91], [-4.08, -6.8, 27.92], [-2.34, -2.04, 48.55], [-6.32, -1.93, 48.55], [-7.78, -5.98, 47.58], [-0.88, -1.98, 47.44], [-7.76, -3.87, 46.73], [-0.89, -0.1, 46.72], [-6.11, -2.11, 45.9], [-5.99, -5.85, 45.9], [-6.05, -3.98, 45.25], [-2.6, -3.98, 44.88], [-4.67, -3.58, 44.06], [-7.42, -4.38, 44.05], [-2.22, -2.42, 43.16], [-6.42, -1.55, 43.16], [-7.77, -5.98, 42.34], [-0.87, -1.98, 41.93], [-7.7, -3.87, 41.24], [-0.94, -0.1, 41.24], [-6.11, -2.1, 40.56], [-5.98, -5.86, 40.55], [-6.05, -3.98, 39.87], [-2.6, -3.98, 39.46], [-4.7, -3.54, 38.64], [-7.4, -4.41, 38.64], [-2.22, -2.42, 37.72], [-6.42, -1.55, 37.72], [-7.77, -5.98, 36.9], [-0.87, -1.98, 36.49], [-7.7, -3.87, 35.8], [-0.94, -0.1, 35.8], [-6.11, -2.1, 35.12], [-5.98, -5.86, 35.11], [-6.05, -3.98, 34.42], [-2.6, -3.98, 34.02], [-4.7, -3.54, 33.2], [-7.4, -4.41, 33.2], [-2.24, -2.37, 32.42], [-6.4, -1.55, 32.37], [-7.77, -5.96, 31.52], [-0.88, -2.01, 31.21], [-7.68, -3.81, 30.53], [-0.97, -0.11, 30.45], [-6.01, -2.07, 29.83], [-6.05, -5.7, 29.73], [-6.04, -3.86, 28.99], [-2.61, -4.09, 28.73], [-4.59, -3.58, 27.87], [-7.5, -3.61, 27.89]], "relaxed_positions_A": [[-6.03, -4.04, 7.45], [-4.31, -2.34, 7.69], [-4.31, -5.75, 8.36], [-6.04, -1.29, 8.9], [-6.04, -7.27, 9.1], [-6.04, -11.11, 9.07], [-4.31, -8.42, 9.68], [-6.04, -3.43, 9.88], [-4.31, -0.97, 10.44], [-4.31, -4.6, 10.5], [-4.31, -10.63, 10.34], [-6.04, -6.19, 10.96], [-6.04, -9.83, 11.85], [-4.31, -7.87, 12.24], [-6.04, -1.71, 12.19], [-4.31, -3.91, 12.58], [-4.31, -0.22, 13.39], [-6.04, -4.66, 13.87], [-6.04, -10.63, 13.96], [-6.04, -6.94, 13.97], [-4.31, -9.38, 14.6], [-6.04, -2.6, 14.81], [-4.31, -5.04, 15.43], [-4.31, -1.35, 15.45], [-4.31, -7.32, 15.54], [-6.04, -11.76, 16.01], [-6.04, -8.14, 16.86], [-6.04, -4.2, 17.22], [-4.31, -10.19, 17.22], [-4.31, -2.15, 17.58], [-4.31, -5.77, 18.42], [-6.04, -1.33, 18.9], [-6.04, -7.34, 18.98], [-6.04, -11.03, 19.0], [-4.31, -8.59, 19.62], [-6.04, -3.39, 19.84], [-4.31, -0.95, 20.46], [-4.31, -4.64, 20.48], [-4.31, -10.65, 20.56], [-6.04, -6.21, 21.04], [-6.04, -9.79, 21.82], [-4.32, -7.73, 22.26], [-6.04, -1.86, 22.24], [-4.31, -3.8, 22.59], [-4.34, -0.26, 23.53], [-6.04, -4.59, 24.11], [-6.04, -10.65, 23.88], [-6.04, -6.96, 24.1], [-4.3, -9.41, 24.6], [-6.04, -2.42, 24.79], [-4.29, -5.09, 25.37], [-4.29, -1.39, 25.56], [-4.31, -7.23, 25.6], [-6.04, -11.69, 25.84], [-6.04, -8.35, 26.81], [-4.41, -10.2, 26.88], [-2.58, -4.04, 7.45], [-0.86, -2.34, 7.69], [-7.76, -5.75, 8.36], [-2.59, -1.29, 8.9], [-2.59, -7.27, 9.1], [-9.49, -11.11, 9.07], [-7.76, -8.42, 9.68], [-2.59, -3.43, 9.88], [-0.86, -0.97, 10.44], [-7.76, -4.6, 10.5], [-7.76, -10.63, 10.34], [-2.59, -6.19, 10.96], [-9.49, -9.83, 11.85], [-7.76, -7.87, 12.24], [-2.59, -1.71, 12.19], [-7.76, -3.91, 12.58], [-0.86, -0.22, 13.39], [-2.59, -4.66, 13.87], [-9.49, -10.63, 13.96], [-2.59, -6.94, 13.97], [-7.76, -9.38, 14.6], [-2.59, -2.6, 14.81], [-7.76, -5.04, 15.43], [-0.86, -1.35, 15.45], [-7.76, -7.32, 15.54], [-9.49, -11.76, 16.01], [-2.59, -8.14, 16.86], [-2.59, -4.2, 17.22], [-7.76, -10.19, 17.22], [-0.86, -2.15, 17.58], [-7.76, -5.77, 18.42], [-2.59, -1.33, 18.9], [-2.59, -7.34, 18.98], [-9.49, -11.03, 19.0], [-7.76, -8.59, 19.62], [-2.59, -3.39, 19.84], [-0.86, -0.95, 20.46], [-7.76, -4.64, 20.48], [-7.76, -10.65, 20.56], [-2.59, -6.21, 21.04], [-9.49, -9.84, 21.89], [-7.76, -7.73, 22.26], [-2.59, -1.87, 22.24], [-7.76, -3.8, 22.59], [-0.84, -0.26, 23.54], [-2.59, -4.65, 24.03], [-9.49, -10.67, 23.93], [-2.59, -7.0, 24.08], [-7.78, -9.41, 24.6], [-2.59, -2.52, 24.86], [-7.79, -5.09, 25.38], [-0.89, -1.38, 25.56], [-7.76, -7.24, 25.6], [-9.48, -11.77, 26.33], [-2.59, -8.57, 27.02], [-7.67, -10.21, 26.89], [-9.24, -10.03, 48.68], [-6.32, -9.92, 48.68], [-4.33, -1.99, 47.7], [-7.78, -9.98, 47.56], [-7.76, -11.86, 46.86], [-7.79, -8.09, 46.85], [-6.1, -10.11, 46.03], [-2.54, -1.86, 46.03], [-6.05, -11.97, 45.38], [-9.5, -11.97, 45.01], [-4.67, -11.57, 44.18], [-3.97, -0.39, 44.18], [-9.12, -10.41, 43.29], [-6.42, -9.54, 43.29], [-4.32, -1.99, 42.47], [-7.77, -9.98, 42.06], [-7.7, -11.86, 41.37], [-7.84, -8.09, 41.37], [-6.11, -10.09, 40.69], [-2.52, -1.88, 40.68], [-6.05, -11.97, 39.99], [-9.5, -11.97, 39.59], [-4.69, -11.53, 38.77], [-3.95, -0.43, 38.77], [-9.12, -10.41, 37.85], [-6.42, -9.54, 37.85], [-4.32, -1.99, 37.03], [-7.77, -9.98, 36.62], [-7.7, -11.86, 35.93], [-7.84, -8.09, 35.93], [-6.11, -10.09, 35.25], [-2.52, -1.88, 35.24], [-6.05, -11.97, 34.55], [-9.5, -11.97, 34.15], [-4.69, -11.53, 33.33], [-3.95, -0.43, 33.32], [-9.13, -10.32, 32.25], [-6.42, -9.55, 32.15], [-4.32, -2.02, 31.64], [-7.82, -9.96, 30.99], [-7.66, -11.87, 30.5], [-7.91, -8.11, 30.32], [-6.08, -10.19, 29.3], [-2.59, -2.03, 29.92], [-2.59, -0.24, 29.15], [-6.03, -0.19, 28.79], [-1.19, -0.53, 27.95], [-3.99, -0.59, 27.95], [-5.79, -6.04, 48.68], [-2.86, -5.93, 48.68], [-4.33, -9.98, 47.7], [-4.33, -5.98, 47.56], [-4.31, -7.87, 46.86], [-4.34, -4.1, 46.85], [-2.65, -6.11, 46.03], [-9.44, -9.85, 46.03], [-2.6, -7.98, 45.38], [-6.05, -7.98, 45.01], [-8.12, -7.58, 44.18], [-3.97, -8.38, 44.18], [-5.67, -6.42, 43.29], [-2.97, -5.54, 43.29], [-4.32, -9.98, 42.47], [-4.32, -5.98, 42.06], [-4.25, -7.87, 41.37], [-4.39, -4.1, 41.37], [-2.66, -6.1, 40.69], [-9.42, -9.86, 40.68], [-2.59, -7.98, 39.99], [-6.05, -7.98, 39.59], [-8.14, -7.54, 38.77], [-3.95, -8.41, 38.77], [-5.67, -6.42, 37.85], [-2.97, -5.54, 37.85], [-4.32, -9.98, 37.03], [-4.32, -5.98, 36.62], [-4.25, -7.87, 35.93], [-4.39, -4.1, 35.93], [-2.66, -6.1, 35.25], [-9.42, -9.86, 35.24], [-2.59, -7.98, 34.55], [-6.05, -7.98, 34.15], [-8.14, -7.54, 33.33], [-3.95, -8.41, 33.32], [-5.66, -6.49, 32.35], [-2.99, -5.59, 32.51], [-4.31, -9.92, 31.48], [-4.26, -5.94, 31.19], [-4.17, -7.86, 30.39], [-4.32, -4.09, 30.57], [-2.56, -5.98, 29.99], [-9.42, -9.93, 29.41], [-2.58, -7.71, 28.76], [-6.04, -7.68, 28.85], [-8.01, -6.77, 28.03], [-4.06, -6.77, 28.01], [-2.34, -2.04, 48.68], [-6.32, -1.94, 48.68], [-7.78, -5.98, 47.7], [-0.88, -1.99, 47.56], [-7.76, -3.88, 46.86], [-0.89, -0.1, 46.85], [-6.1, -2.12, 46.03], [-5.99, -5.85, 46.03], [-6.05, -3.99, 45.38], [-2.6, -3.99, 45.01], [-4.67, -3.58, 44.18], [-7.42, -4.39, 44.18], [-2.22, -2.43, 43.29], [-6.42, -1.55, 43.29], [-7.77, -5.98, 42.47], [-0.87, -1.99, 42.06], [-7.7, -3.87, 41.37], [-0.94, -0.11, 41.37], [-6.11, -2.1, 40.69], [-5.97, -5.87, 40.68], [-6.05, -3.99, 39.99], [-2.59, -3.99, 39.59], [-4.69, -3.55, 38.77], [-7.4, -4.42, 38.77], [-2.22, -2.43, 37.85], [-6.42, -1.55, 37.85], [-7.77, -5.98, 37.03], [-0.87, -1.99, 36.62], [-7.7, -3.87, 35.93], [-0.94, -0.11, 35.93], [-6.11, -2.1, 35.25], [-5.97, -5.87, 35.24], [-6.05, -3.99, 34.55], [-2.59, -3.99, 34.15], [-4.69, -3.55, 33.33], [-7.4, -4.42, 33.32], [-2.22, -2.38, 32.52], [-6.42, -1.57, 32.49], [-7.77, -5.97, 31.6], [-0.88, -2.03, 31.29], [-7.68, -3.83, 30.61], [-0.99, -0.14, 30.56], [-6.02, -2.07, 29.94], [-6.03, -5.69, 29.82], [-6.02, -3.85, 29.07], [-2.57, -4.13, 28.75], [-4.59, -3.52, 27.95], [-7.45, -3.54, 27.95]], "largest_force_eV_per_A": 0.017}, "notes_on_the_results": {"warnings": ["SrGd₂O₄'s bare levels, and so the dipole, are those of its partly filled plane, and may be far from a real surface's. So may the line-up, where the crystals hardly bond.", "The joined cell has rearranged, moving an atom of O in GdTaO₄ by 1.7 Å, and another search could end elsewhere."]}, "run_times": ["structure search with the learned potential PET-MAD and D3 (256 atoms): 661 s on 16 vCPUs (AMD EPYC).", "r²SCAN+rVV10 potentials and edges of a bulk crystal in our DFT code, 2 runs (12 to 28 atoms): 5 to 7 s each on 16 vCPUs (AMD EPYC).", "HSE06 band edges of a bulk crystal in our DFT code (28 atoms): 85 s on 60 vCPUs (AMD EPYC).", "HSE06 band edges of a bulk crystal in our DFT code (12 atoms): 31 s on 16 vCPUs (AMD EPYC).", "r²SCAN+rVV10 relaxation of a slab in our DFT code, 5 runs (112 to 256 atoms): 585 to 7,622 s each on 16 vCPUs (AMD EPYC).", "r²SCAN+rVV10 single point of a slab in our DFT code, 3 runs (112 to 256 atoms): 189 to 2,860 s each on 16 vCPUs (AMD EPYC, Intel Xeon)."]}